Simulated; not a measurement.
{"formula": "Tl2RaBr8", "space_group": "C2/m", "property": "orbital make-up of the electronic states", "method": {"name": "r²SCAN+rVV10, with Löwdin's projections of the states", "program": "our DFT code", "known_error": "In our tests on 61 crystals, our DFT code and VASP agreed within 0.05 eV on a centre and 1 point on a share nine times in ten, but another choice of orbitals often changes a share by 10 to 60% of itself, and typically moves a centre by 0.1 eV, or by 0.3 for an early metal's d and 0.7 for a metal's p."}, "notes": ["Our DFT code projects the states on free atoms' orbitals, made orthogonal by Löwdin's method, and our own script averages over energy, so counts and shares are approximate.", "A shell's centre is the mean energy of the middle 80% of its filled states, over all its element's atoms, and its marks are the means around their 10% and 90% points. Its count includes its share of the bonds, so a formally empty shell has one too.", "Energies are from the valence-band top, and states are counted down to −17 eV. A shell may have gaps between its marks, so its centre is a mean and needn't be a level. Weight in a distant band can pull a mark far out, and the centre too.", "The shares of the highest filled and the lowest empty state are means over any states that are degenerate with them. Those within 0.3 eV can differ, since a flatter band nearby can outweigh that state.", "The rest of the states lies in shells that aren't named, such as most elements' outer s, or in no orbital, as between the atoms. Most metals' empty p shells aren't projected on, so their neighbours' counts and shares take in part of that weight.", "The empty d shell of Ra is projected on for the shares, and not for the counts.", "The d shell of Ra is wide enough to take in part of the neighbours' states, so its weight in the filled states can be too high.", "These states are calculated without spin–orbit coupling, which would split Br 4p and Tl 6p.", "The remaining notes are on the crystal's structure and ground state.", "Nearly all the compounds of Ra from which the hull is built are copies of like elements' compounds, so a missing competing phase is likelier than usual.", "The gap of a halide in r²SCAN+rVV10 is typically 25 to 35% too narrow, by our tests."], "values": {"filled_shells": {"Tl 6s": {"electrons_per_atom": 1.2, "centre_eV": -5.79, "lower_mark_eV": -11.8, "upper_mark_eV": -5.0}, "Tl 6p": {"electrons_per_atom": 1.4, "centre_eV": null, "lower_mark_eV": null, "upper_mark_eV": -1.5}, "Br 4p": {"electrons_per_atom": 5.4, "centre_eV": -1.21, "lower_mark_eV": -3.0, "upper_mark_eV": -0.3}}, "shares_within_0.3_eV_of_the_valence_band_top_percent": {"Br 4p": 97, "Ra 6d": 1, "the rest": 2}, "shares_within_0.3_eV_of_the_conduction_band_bottom_percent": {"Br 4p": 48, "Tl 6s": 39, "Ra 6d": 3, "Tl 6p": 1, "the rest": 8}, "shares_of_the_highest_filled_state_percent": {"Br 4p": 98, "the rest": 1}, "shares_of_the_lowest_empty_state_percent": {"Br 4p": 45, "Tl 6s": 38, "Ra 6d": 2, "the rest": 15}}, "structure": {"cell": {"a": 14.73, "b": 7.416, "c": 7.94, "beta": 108.41}, "sites": [["Tl", "4i", 0.2195, 0, 0.7064], ["Ra", "2a", 0, 0, 0], ["Br", "4i", 0.1886, 0, 0.3604], ["Br", "4i", 0.4032, 0, 0.8074], ["Br", "8j", 0.1242, 0.2597, 0.7928]], "relaxed_in": "r²SCAN+rVV10", "starting_structure": "a guess, made by putting other elements into another crystal's structure, with its cell estimated from like compounds, by learned potentials and a fit to DFT's volumes"}, "ground_state": {"method": "r²SCAN+rVV10", "program": "our DFT code", "energy_above_hull_meV_per_atom": 57, "magnetic_order": "none"}, "notes_on_the_results": {"notes": ["Part of Tl 6p lies far down, among the s bands, which pull its lower mark down to −13.9 eV, and can pull its centre too, which comes out at −5.48 eV, so neither is given as a value."]}, "run_times": {"this_property": ["Our DFT code, r²SCAN+rVV10 single point with density of states, 2 runs (11 atoms, 4×4×4 k-mesh, 648-point k-mesh for the density of states): 60 to 92 s each on 16 vCPUs (Intel Xeon).", "Of these, the runs added for the analysis of the shells (methods run: r²SCAN+rVV10) used 25 vCPU-minutes.", "Of these, the runs added for the analysis of the band edges (methods run: r²SCAN+rVV10) used 16 vCPU-minutes.", "A calculation may also rest on runs that weren't added for it."]}}